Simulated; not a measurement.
{"property": "nucleation of a metal on a surface: a small cluster, flat against heaped", "metal": "Nb", "atoms": 6, "substrate": "Ru(0001), with a full layer of H in fcc hollows", "series": ["Nb clusters on Ru(0001), with a full layer of H in fcc hollows, by the number of atoms", "Clusters of 6 atoms on Ru(0001), with a full layer of H in fcc hollows, by the metal", "Clusters of 6 Nb atoms, by the substrate"], "slab": "The slab was cut from the bulk crystal, with 4 atomic layers. The lowest 2 are held at the bulk's places. Its cell has 80 atoms.", "method": "Plane-wave PAW DFT, with a dipole correction, a 3×3 k-mesh and 0.15 eV of Gaussian smearing, from which the energies are extrapolated to none. r²SCAN+rVV10 (cutoff 510 eV) chose the structures. RPBE (510 eV) and PBEsol (510 eV) relaxed those again wherever they give a value, with no wider search. All are on r²SCAN+rVV10's lattice. In the DFT code each final energy had a search for lower electronic states with collinear spins, which doesn't try every magnetic order. There is no spin–orbit, zero-point or thermal term, and no vibrations were calculated. The free atom is in each method's lowest state, which needn't be the real atom's.", "search": "The learned potentials PET-MAD-S v1.6.0 and PET-OMat-S v1.0.0 (with D3) and a third one relaxed 482 random, grown and altered starts, and any that split or came within 4.3 Å of its periodic image was dropped. r²SCAN+rVV10 at 450 eV on a 2×2 k-mesh shifted off Γ began to relax 14 of their low structures, and went on with 4, of which 3 had the full settings. A potential also chose some of the relaxations' steps, but every structure here ends on DFT's own forces (at most 0.06 eV/Å, or 0.08 in the other relaxed methods).", "definitions": "A cluster is heaped if an atom sits on top of others, or stands over 1.2 Å above one and clearly further from the slab, so an upright one counts. Any other is called flat, and can be tilted, puckered or even three-dimensional. Either may be a saddle. One under which a bond of the slab has parted counts apart, as reacted. Reactions, alloying and defects weren't searched for. But for their difference, the energies are of the lower of flat and heaped, and a positive binding is a gain.", "known_errors": "This method missed our own marks against measurements. In r²SCAN+rVV10, dimers' binding on metals had a median error of 47% (0.09 eV; always guessing the measured median gives 34%), too strong in 6 of 14, with the right sign in 10 of 11 changes over 0.1 eV. Lone atoms' binding, nearly all on metals, had a median error of 26% (0.53 eV; always guessing the measured median gives 15%), too strong in 21 of 26, with the right sign in 48 of 62 changes over 0.1 eV. Whether the flat cluster of six is the lower gave the observed wetting in 50 of 59 pairs, and wrongly said 'wets' in 9 and 'does not wet' in 0, while guessing that metals alone are wetted gets 50. No nitride, silica or passivated face was among these. A search of twice the effort from another seed, on 25 random pairs of this sort, ended over 0.1 eV lower for 8 of 129 structures and as much higher for 1 (by at most 1.2 eV, or 11% of that one's binding against free atoms). It found 6 forms that the first hadn't, and missed 3. With a denser mesh (and a metal one layer thicker) or a wider sheet, the binding per atom of 12 clusters of four against free atoms moved by at most 0.09 eV (2%). Heaped less flat moved by at most 0.11 eV (10% of its mean size), but for one case whose new search missed the lowest heap, by 2.0 eV.", "doubts": ["Some of these results are doubtful; see the notes after them."], "energies_eV": {"heaped less flat, for the whole cluster (positive if flat is lower)": {"r²SCAN+rVV10": 0.62}, "binding per atom, against lone adatoms": {"r²SCAN+rVV10": 0.28, "PBEsol": 0.35}, "binding of the last atom, against a lone adatom": {"r²SCAN+rVV10": 0.87, "PBEsol": 1.05}, "energy per atom over the bulk metal": {"r²SCAN+rVV10": 1.27, "PBEsol": 1.26}, "binding per atom, against free atoms": {"r²SCAN+rVV10": 5.49, "PBEsol": 6.45}, "binding against two clusters, of 4 and 2 atoms": {"r²SCAN+rVV10": 1.74, "PBEsol": 2.25}, "binding against two clusters, of 3 and 3 atoms": {"r²SCAN+rVV10": 1.9, "PBEsol": 2.08}}, "agreement_on_the_sign": {"binding per atom, against lone adatoms": "all 2 methods agree"}, "changes_of_form": ["In RPBE the flat cluster reacted with the surface.", "In PBEsol the heaped cluster reacted with the surface."], "reacted_over_the_lowest_intact_in_r²SCAN+rVV10_eV": -6.72, "structures_in_r²SCAN+rVV10": {"surface_cell_ang": [[10.79, 0.0], [-5.39, 9.34]], "flat": {"shape": "planar", "raised_atoms": 0, "distances_between_neighbours_ang": [2.65, 2.66, 2.66, 2.66, 2.66, 2.66, 2.91, 2.91, 2.93], "each_atom's_nearest_in_the_slab_ang": ["H 1.95, H 2.04, H 2.04, Ru 2.73, Ru 2.82, Ru 2.82", "H 1.96, H 2.05, H 2.05, Ru 2.74, Ru 2.81, Ru 2.82", "H 1.96, H 2.04, H 2.05, Ru 2.73, Ru 2.81, Ru 2.82", "H 2.05, H 2.05, H 2.07, Ru 2.54, Ru 2.64, Ru 2.64", "H 2.04, H 2.05, H 2.06, Ru 2.55, Ru 2.63, Ru 2.64", "H 2.05, H 2.06, H 2.07, Ru 2.52, Ru 2.63, Ru 2.64"], "heights_over_the_clean_slab's_highest_atom_but_H_ang": [2.39, 2.39, 2.38, 2.13, 2.14, 2.12], "largest_move_of_a_slab_atom_but_H_ang": 0.08, "bader_charge_e": 4.03, "atoms'_Hirshfeld_moments_muB": [0.0, -0.4, 0.0, -0.3, 0.3, -0.3], "moment_of_the_cell_muB": -0.7, "work_function_eV": 3.71, "binding_within_the_cluster_lifted_off_and_frozen_eV": 15.29, "binding_of_that_frozen_cluster_to_the_slab_eV": 17.67, "distance_to_its_periodic_image_ang": 5.5, "atoms_from_its_middle_ang": ["Nb 1.45 -0.84 0.13", "Nb -1.46 -0.84 0.13", "Nb 0.00 1.69 0.12", "Nb 0.00 -3.05 -0.13", "Nb 2.65 1.52 -0.12", "Nb -2.64 1.52 -0.14"], "nearest_slab_atoms_ang": ["H -0.01 0.00 -0.87", "H 1.35 2.96 -0.76", "H 3.22 -0.34 -0.78", "H -1.32 2.96 -0.77", "H 1.90 -2.61 -0.78", "H -1.90 -2.63 -0.78", "H -3.23 -0.35 -0.78", "H 4.16 2.44 -1.18", "H -0.03 -4.83 -1.17", "H -4.20 2.42 -1.17", "Ru -1.35 0.78 -2.17", "Ru -0.01 -1.54 -2.18", "Ru 1.33 0.78 -2.17", "Ru 4.05 0.76 -2.22", "Ru -4.08 0.76 -2.22", "Ru 1.37 -3.89 -2.22", "Ru -2.70 3.15 -2.22", "Ru -1.39 -3.89 -2.21", "Ru 2.67 3.14 -2.21", "Ru -0.01 3.14 -2.19", "Ru 2.70 -1.56 -2.19", "Ru -2.73 -1.56 -2.19", "H 5.38 -0.01 -1.21", "H -0.01 4.72 -1.23", "H 2.70 -4.66 -1.21", "H 4.08 -2.36 -1.23", "H -4.10 -2.36 -1.23", "H -2.72 -4.66 -1.21"]}, "heaped": {"shape": "three-dimensional", "raised_atoms": 1, "distances_between_neighbours_ang": [2.54, 2.57, 2.69, 2.69, 2.73, 2.73, 2.75, 2.75, 2.82, 2.82], "each_atom's_nearest_in_the_slab_ang": ["H 1.94, H 2.12, Ru 2.54, Ru 2.89", "H 1.82, Ru 2.77, Ru 3.06, Ru 3.07", "H 1.94, H 2.12, Ru 2.54, Ru 2.88", "H 1.95, H 2.10, H 2.17", "H 1.95, H 2.10, H 2.17", "H 2.89, H 2.89"], "heights_over_the_clean_slab's_highest_atom_but_H_ang": [2.3, 2.45, 2.3, 2.4, 2.4, 3.73], "largest_move_of_a_slab_atom_but_H_ang": 0.08, "bader_charge_e": 2.97, "atoms'_Hirshfeld_moments_muB": [0.0, 0.0, 0.0, 0.0, 0.0, 0.0], "moment_of_the_cell_muB": 0.0, "work_function_eV": 3.45, "binding_within_the_cluster_lifted_off_and_frozen_eV": 17.77, "binding_of_that_frozen_cluster_to_the_slab_eV": 14.56, "distance_to_its_periodic_image_ang": 6.3, "atoms_from_its_middle_ang": ["Nb 1.76 -1.57 -0.29", "Nb 1.97 1.14 -0.15", "Nb -0.48 2.32 -0.30", "Nb -2.28 0.14 -0.20", "Nb -1.01 -2.06 -0.20", "Nb 0.04 0.03 1.14"], "nearest_slab_atoms_ang": ["H 1.67 0.96 -1.93", "H 0.24 -1.23 -1.45", "H -0.95 0.83 -1.45", "H -2.79 -1.62 -1.22", "H 0.31 4.01 -1.30", "H 3.62 -1.74 -1.30", "H -1.04 -3.76 -1.55", "H -3.77 0.98 -1.55", "H -2.28 3.31 -1.48", "H 1.73 -3.63 -1.48", "Ru 0.31 1.76 -2.64", "Ru 1.68 -0.61 -2.64", "H 3.02 3.27 -1.51", "H 4.34 0.98 -1.51", "Ru 3.08 1.77 -2.60", "Ru -3.70 -0.59 -2.53", "Ru -2.36 -2.91 -2.53", "Ru -1.05 -0.61 -2.65", "Ru 0.35 -2.92 -2.59", "Ru -0.99 4.07 -2.53", "Ru -2.35 1.76 -2.59", "Ru 3.03 -2.90 -2.53", "H -5.06 -1.28 -1.54", "H -3.63 -3.74 -1.54"]}, "reacted": {"shape": "planar", "distances_between_neighbours_ang": [2.66, 2.66, 2.66, 2.69, 2.7, 2.7, 3.13, 3.13, 3.14], "each_atom's_nearest_in_the_slab_ang": ["H 1.97, H 1.98, H 2.01, Ru 2.57, Ru 2.61", "H 1.91, H 1.95, Ru 2.50, Ru 2.71", "H 1.97, H 1.98, H 2.01, Ru 2.57, Ru 2.61", "H 1.97, H 1.98, H 2.01, Ru 2.58, Ru 2.61", "H 1.91, H 1.95, Ru 2.50, Ru 2.71", "H 1.91, H 1.95, Ru 2.50, Ru 2.69"], "heights_over_the_clean_slab's_highest_atom_but_H_ang": [2.22, 2.2, 2.22, 2.22, 2.21, 2.2], "slab_bonds_parted": {"H–Ru": 21}, "largest_move_of_a_slab_atom_but_H_ang": 0.09, "bader_charge_e": 7.07, "atoms'_Hirshfeld_moments_muB": [0.0, 0.0, 0.0, 0.0, 0.0, 0.0], "moment_of_the_cell_muB": 0.0, "work_function_eV": 4.57, "distance_to_its_periodic_image_ang": 5.9, "atoms_from_its_middle_ang": ["Nb -0.53 1.73 0.01", "Nb 2.12 2.23 -0.01", "Nb 1.77 -0.41 0.01", "Nb -1.24 -1.32 0.01", "Nb -2.99 0.72 -0.01", "Nb 0.87 -2.95 -0.01"], "nearest_slab_atoms_ang": ["H 0.72 2.79 1.17", "H -2.77 -0.77 1.17", "H 2.04 -2.02 1.17", "H 2.77 0.83 1.17", "H -2.10 1.99 1.17", "H -0.67 -2.81 1.17", "H 0.00 0.00 0.81", "H -0.04 -4.65 -1.09", "H -3.99 2.36 -1.09", "H 4.05 2.28 -1.08", "Ru 2.72 3.14 -2.26", "Ru -4.07 0.77 -2.26", "Ru 1.37 -3.92 -2.26", "Ru 1.31 0.85 -2.19", "Ru -1.39 0.70 -2.19", "Ru 0.09 -1.56 -2.19", "Ru -2.69 -1.55 -2.14", "Ru 0.01 3.11 -2.14", "Ru 2.70 -1.56 -2.14", "H 2.72 4.65 -1.14", "H -5.38 0.02 -1.14", "H 2.67 -4.68 -1.14", "H -4.00 -2.34 -1.13", "H -0.01 4.64 -1.14", "H 4.03 -2.31 -1.14", "Ru -1.32 -3.84 -2.14", "Ru -2.65 3.06 -2.14", "Ru 3.99 0.76 -2.14"]}}, "lone_adatom": {"binding_against_the_free_atom_eV": {"r²SCAN+rVV10": 5.22, "RPBE": 4.75, "PBEsol": 6.1}, "in_r²SCAN+rVV10": {"each_atom's_nearest_in_the_slab_ang": ["H 2.06, H 2.06, H 2.12, Ru 2.24, Ru 2.50, Ru 2.50"], "heights_over_the_clean_slab's_highest_atom_but_H_ang": [1.8], "largest_move_of_a_slab_atom_but_H_ang": 0.12, "bader_charge_e": 1.13, "atoms'_Hirshfeld_moments_muB": [0.0], "moment_of_the_cell_muB": 0.0, "work_function_eV": 4.01}}, "free_atom's_unpaired_electrons": {"r²SCAN+rVV10": 5.0, "RPBE": 5.0, "PBEsol": 5.0}, "bulk_metal_cohesive_energy_eV": {"r²SCAN+rVV10": 6.76, "RPBE": 6.39, "PBEsol": 7.7}, "clean_slab_in_r²SCAN+rVV10": {"work_function_eV": 5.06}, "other_runs": "Those of the lone adatom, the clean slab and the other references are in this pair's record of two atoms, and each smaller cluster's in its own.", "notes_on_the_results": {"doubts": ["With 4, 5 and 6 Nb a learned potential gave a lower structure that came too near its periodic image, such as an endless chain, so a larger cell may hold a lower and longer shape.", "With 1, 2, 3, 4, 5 and 6 Nb a reacted structure lies lower in r²SCAN+rVV10, so the intact ones that the energies use are only metastable.", "The program questioned the state or energy of the free atom in PBEsol (fractionally_occupied_shell)."]}, "run_times": ["relaxations with a learned potential, and not DFT, 4 runs (86 atoms): 1 to 55 s each on one shared H100.", "search for a cluster's structures on the learned potential PET-MAD-S v1.6.0 (86 atoms): 1,120 s on 8 vCPUs (AMD EPYC).", "search for a cluster's structures on the learned potential PET-OMat-S v1.0.0 (86 atoms): 459 s on 8 vCPUs (AMD EPYC).", "r²SCAN+rVV10 points of a first look at a cluster, in the DFT code, 7 runs (86 atoms): 10 to 13 s each on one H100.", "r²SCAN+rVV10 points of a first look at a cluster (first steps chosen on PET-OMat-S v1.0.0, corrected to them), in the DFT code, 6 runs (86 atoms): 16 to 37 s each on one H100.", "r²SCAN+rVV10 points of a first look at a cluster (first steps chosen on PET-MAD-S v1.6.0, corrected to them), in the DFT code (86 atoms): 20 s on one H100.", "r²SCAN+rVV10 points that relax a cluster (first steps chosen on PET-OMat-S v1.0.0, corrected to them), in the DFT code (86 atoms): 21 s on one H100.", "r²SCAN+rVV10 points that relax a cluster, with the search for lower states (first steps chosen on PET-OMat-S v1.0.0, corrected to them), in the DFT code, 2 runs (86 atoms): 57 to 160 s each on one H100.", "r²SCAN+rVV10 points that relax a cluster, with the search for lower states, in the DFT code (86 atoms): 54 s on one H100.", "RPBE points that relax a cluster, with the search for lower states (first steps chosen on PET-OMat-S v1.0.0, corrected to them), in the DFT code, 2 runs (86 atoms): 38 to 125 s each on one H100.", "RPBE points that relax a cluster, with the search for lower states, in the DFT code (86 atoms): 37 s on one H100.", "PBEsol points that relax a cluster, with the search for lower states (first steps chosen on PET-OMat-S v1.0.0, corrected to them), in the DFT code, 2 runs (86 atoms): 54 to 58 s each on one H100.", "r²SCAN+rVV10 single points of a cluster lifted off its slab, with the search for lower states, in the DFT code, 2 runs (6 atoms): 26 to 54 s each on one H100."]}